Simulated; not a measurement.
{"material": "Pm-3m HoRh(110) on Cmcm TlI(010)", "family": "metals on semiconductors and insulators", "design": {"substrate": "TlI", "film": "HoRh", "fit": 1}, "method": "One abrupt interface between two stoichiometric slabs in vacuum, at 0 K, with the film strained to the substrate. Indices are on the axes of each space group's standard setting. Each crystal was relaxed beforehand in r²SCAN+rVV10 in VASP. The learned potential PET-MAD ranked its faces and endings, and with D3 chose the arrangement, and but for magnetic metals and some other magnets set the film's thinning and inner displacements and each slab's far face, which DFT holds as they are. r²SCAN+rVV10 in our DFT code (PAW, 480 eV, dipole correction) relaxed up to 6 Å on each side of the interface, and the same atoms of each slab alone, for up to three pairs of endings. The values are those of the pair with the highest work of separation less the cost of its two cuts, which is the potential's less what the bare slabs gain in DFT. Band edges are those of the unstrained bulk crystals in HSE06, plus any spin–orbit shift, lined up by the atoms' potentials in each slab's middle, and followed to the interface along any field there. The spin–orbit shifts of TlI are HSE06's own, on that build. They're how far the whole zone's edges move, against the mean potential, when the coupling is turned on.", "check_against_measurements": {"summary": "The barriers were compared with published measurements on 249 pairs, whatever face was measured and with a pair's two barriers related by its measured gap, and were 0.45 eV off for electrons and 0.53 for holes (root mean square), with the largest misses on wide gaps. Their differences between two substrates under one metal beat predicting none, though for electrons only narrowly without the gaps of over 5 eV, but those between two metals on one substrate didn't: they were 0.44 eV off against 0.38, though 70% of those measured at 0.2 eV or more had the right sign. The works were compared with those of 62 pairs, mostly from liquid drops on ceramics or glass and then raised by 28% (the median by which the solid metals' calculated surface energies exceed their liquids' measured surface tensions), and were 0.76 J/m² too high on average, most of all on nitrides, SiC and diamond, and their differences were worse than predicting none (1.04 against 0.54 J/m²). The dipole is unchecked. Where two metals' barriers were calculated to differ by 0.65 eV or more, the measured difference was typically a third of that, so a ranking of metals is the calculation's, and may not hold in real contacts. The 25 electron barriers that were calculated at 0.6 eV or less, with 1.5 eV or more for holes, were 0.5 eV too low on average. About a fifth of the library was added after this comparison: most of its magnets, ordered alloys and semimetals, every crystal of over 24 atoms, and those with Pr, Nd or a noble gas. Eleven electron barriers with those metals, seven of them Cr's, were then 0.77 eV off, or 0.43 without Cr on BN, which was 2.2 eV too low. Three more were stopped unfinished.", "properties": {"electron barrier": {"bar": "missed, with an error in a change of substrate of 0.63 eV, against a bar of 0.40 and 1.31 for predicting no change", "least_change_taken_as_resolved": "0.65 eV"}, "hole barrier": {"bar": "missed, with an error in a change of substrate of 0.80 eV, against a bar of 0.40 and 1.71 for predicting no change", "least_change_taken_as_resolved": "0.8 eV"}}, "failed": {"a barrier's change between two metals on one substrate": "an error of 0.44 eV, against a bar of 0.40 and 0.38 for predicting no change", "work of separation": "an error in a change of 1.04 J/m², against a bar of 0.45 and 0.54 for predicting no change"}}, "known_limit": "Against measurements of liquid metals on crystals with a gap, this method's works of separation did worse than predicting no change. They are those of ideal, clean faces, and can be many times the measured ones, above all on diamond, SiC and nitrides. Where our DFT code holds a lanthanide's 4f shell in the core, it uses pslibrary's PAW files with an added f projector. That projector was set by agreement with VASP, so a repeat in VASP isn't wholly independent. Our DFT code often warns that a k-mesh, which is shifted off Γ, lacks the crystal's symmetry. For 107 bulk crystals with that warning, the HSE06 gaps were within 0.1 eV of VASP's. Its effect on the slabs is untested.", "warnings": ["The 4f electrons of Ho are held in the core, as for a trivalent atom, by pslibrary's PAW files with an added f projector that was set by agreement with VASP.", "Nothing tests how far the two crystals would react in time, or whether this interface could be grown. Other faces, endings or oxygen contents can give very different values."], "caution": "Some of these results are doubtful; see the notes after them.", "substrate": {"formula": "TlI", "space_group": "Cmcm", "lattice_lengths_A": [4.593, 12.852, 5.215], "face": "(010)", "cells_in_the_ending": 1, "outer_planes_before_relaxing": "Tl, I at 0.4 Å", "on_the_relaxed_bare_face": "each element's outermost atom lies at a depth of 0.0 Å for Tl and 0.3 Å for I", "hse06_gap_eV": 2.14, "r2scan_rvv10_gap_without_spin_orbit_coupling_eV": 2.4, "spin_orbit_coupling_included": true, "bare_ionisation_energy_eV": 5.27, "bare_electron_affinity_eV": 3.13}, "film": {"formula": "HoRh", "space_group": "Pm-3m", "lattice_lengths_A": [3.374, 3.374, 3.374], "face": "(110)", "cells_in_the_ending": 1, "outer_planes_before_relaxing": "HoRh, HoRh at 2.4 Å", "on_the_relaxed_bare_face": "each element's outermost atom lies at a depth of 0.0 Å for Ho and 0.4 Å for Rh", "note": "The lattice lengths are the unstrained crystal's, and the bare levels the strained film's.", "bare_work_function_eV": 3.64}, "fit": "3 cells of HoRh(110) on 2 of TlI(010), with [1-10] along [100], in 47.9 Å² and 54 atoms; the film is strained by +3.0% and −3.8% in the plane and +0.5% along its normal", "values": {"electron_barrier_eV": 0.36, "hole_barrier_eV": 1.78, "work_of_separation_J_per_m2": 1.06, "shortest_distance_across_A": 2.79, "interface_dipole_eV": 0.15}, "standard_errors": {}, "definitions": {"electron_barrier_eV": "The substrate's conduction edge less the Fermi level.", "hole_barrier_eV": "The Fermi level less the substrate's valence edge.", "work_of_separation_J_per_m2": "The energy to part the interface into two relaxed slabs, with the film still strained.", "shortest_distance_across_A": "The shortest distance between an atom of the substrate and one of the film.", "interface_dipole_eV": "How far joining raises the film's levels against the substrate's, from where a common vacuum level puts them."}, "search": ["the learned potential PET-MAD, with D3's dispersion, relaxed 32 placings, and has a work of separation of 1.04 J/m² for this one", "TlI ends, before relaxing and in one cell of its face, in Tl, I at 0.4 Å", "HoRh ends, before relaxing and in one cell of its face, in HoRh, HoRh at 2.4 Å", "the potential has no spin, and was given Y in place of Ho"], "other_endings": [], "bonding": "shortest distance across 2.79 Å (Rh–Tl, the film's atom first); contacts within 1.17 times their covalent radii and 0.7 Å of both atoms' shortest: Rh–Tl 4.2 per nm² at 2.79 Å, Ho–I 6.3 per nm² at 3.14–3.23 Å", "structure": {"cell_A": [[4.593, 0.0, 0.0], [0.0, 10.43, 0.0], [0.0, 0.0, 43.2]], "symbols": "Tl I I Tl Tl I I Tl Tl I I Tl Tl I I Tl Tl I I Tl Tl I I Tl Ho Rh Ho Rh Ho Rh Ho Rh Ho Rh Ho Rh Ho Rh Ho Rh Ho Rh Ho Rh Ho Rh Ho Rh Ho Rh Ho Rh Ho Rh", "substrate_atoms": 24, "positions_from_the_learned_potential_A": [[2.29, 3.9, 7.03], [4.59, 1.3, 7.39], [2.3, 3.92, 10.34], [0.0, 1.31, 10.71], [4.59, 3.91, 13.44], [2.3, 1.3, 13.84], [0.0, 3.91, 16.77], [2.3, 1.3, 17.16], [2.3, 3.91, 19.59], [0.02, 1.31, 20.36], [2.33, 3.91, 22.96], [0.03, 1.59, 23.79], [2.29, 9.11, 7.03], [4.59, 6.52, 7.39], [2.3, 9.13, 10.34], [0.0, 6.52, 10.71], [4.59, 9.13, 13.44], [2.3, 6.52, 13.84], [0.0, 9.13, 16.77], [2.3, 6.52, 17.16], [2.31, 9.13, 19.85], [0.01, 6.52, 20.35], [2.31, 9.13, 23.53], [0.03, 6.23, 23.79], [2.34, 0.44, 36.17], [0.04, 2.18, 35.84], [0.04, 0.44, 33.63], [2.33, 2.18, 33.7], [2.34, 0.44, 31.21], [0.04, 2.18, 31.21], [0.04, 0.45, 28.81], [2.34, 2.19, 28.71], [2.34, 0.41, 26.25], [0.04, 2.13, 26.52], [2.34, 3.92, 36.17], [0.04, 5.66, 35.84], [0.04, 3.92, 33.63], [2.33, 5.65, 33.7], [2.34, 3.92, 31.21], [0.04, 5.66, 31.21], [0.04, 3.91, 28.74], [2.34, 5.64, 28.71], [2.34, 3.91, 26.1], [0.03, 5.7, 26.51], [2.34, 7.4, 36.17], [0.04, 9.13, 35.84], [0.04, 7.4, 33.63], [2.33, 9.13, 33.7], [2.34, 7.39, 31.21], [0.04, 9.13, 31.21], [0.04, 7.38, 28.81], [2.33, 9.13, 28.73], [2.34, 7.42, 26.25], [0.03, 9.13, 26.68]], "relaxed_positions_A": [[2.29, 3.9, 7.03], [4.59, 1.3, 7.39], [2.3, 3.92, 10.34], [0.0, 1.31, 10.71], [4.59, 3.91, 13.44], [2.3, 1.3, 13.84], [0.0, 3.91, 16.77], [2.3, 1.3, 17.16], [2.31, 3.91, 19.66], [0.02, 1.31, 20.26], [2.33, 3.91, 23.0], [0.03, 1.55, 23.83], [2.29, 9.11, 7.03], [4.59, 6.52, 7.39], [2.3, 9.13, 10.34], [0.0, 6.52, 10.71], [4.59, 9.13, 13.44], [2.3, 6.52, 13.84], [0.0, 9.13, 16.77], [2.3, 6.52, 17.16], [2.31, 9.13, 19.94], [0.01, 6.52, 20.26], [2.32, 9.13, 23.55], [0.03, 6.27, 23.83], [2.34, 0.44, 36.12], [0.04, 2.18, 35.79], [0.04, 0.44, 33.58], [2.33, 2.18, 33.65], [2.33, 0.44, 31.16], [0.04, 2.18, 31.16], [0.04, 0.45, 28.79], [2.33, 2.19, 28.73], [2.33, 0.42, 26.28], [0.04, 2.13, 26.56], [2.34, 3.92, 36.12], [0.04, 5.65, 35.79], [0.04, 3.92, 33.58], [2.33, 5.65, 33.65], [2.33, 3.92, 31.16], [0.04, 5.65, 31.16], [0.04, 3.91, 28.72], [2.33, 5.64, 28.73], [2.33, 3.91, 26.13], [0.04, 5.7, 26.56], [2.34, 7.39, 36.12], [0.04, 9.13, 35.79], [0.04, 7.39, 33.58], [2.33, 9.13, 33.65], [2.33, 7.39, 31.16], [0.04, 9.13, 31.16], [0.04, 7.38, 28.79], [2.33, 9.13, 28.76], [2.33, 7.41, 26.28], [0.03, 9.13, 26.71]], "largest_force_eV_per_A": 0.012}, "notes_on_the_results": {"warnings": ["The comparison with measurements had no search of the whole zone, and took every spin–orbit shift from r²SCAN, so it doesn't test how the edges of TlI are found here."]}, "run_times": ["structure search with the learned potential PET-MAD and D3 (54 atoms): 91 s on 16 vCPUs (AMD EPYC).", "r²SCAN+rVV10 potentials and edges of a bulk crystal in our DFT code (4 atoms): 6 s on 16 vCPUs (AMD EPYC).", "HSE06 band edges of a bulk crystal in our DFT code (4 atoms): 13 s on 16 vCPUs (AMD EPYC).", "r²SCAN+rVV10 relaxation of a slab in our DFT code, 3 runs (24 to 54 atoms): 34 to 127 s each on 16 vCPUs (AMD EPYC).", "r²SCAN+rVV10 single point of a slab in our DFT code, 3 runs (24 to 54 atoms): 37 to 123 s each on 16 vCPUs (AMD EPYC).", "HSE06 band edges of TlI, at listed points and over the zone, in our DFT code (4 atoms): 14 s on 16 vCPUs (Intel Xeon).", "HSE06 band edges of TlI over the zone, without and with spin–orbit coupling, each started from r²SCAN, in our DFT code (4 atoms): 87 s on 16 vCPUs (Intel Xeon)."]}